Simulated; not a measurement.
{"formula": "BaAt2O7H2", "space_group": "C2/c", "property": "Bader charges", "method": {"name": "r²SCAN, with Bader's analysis of the density", "program": "our DFT code", "known_error": "In our tests on over 100 crystals, our DFT code's and VASP's mean charges of an element differed by 0.01 e in the median, and by about 0.3 e at most, in perchlorates, where our DFT code's match a calculation with all the electrons."}, "notes": ["Sites are numbered by element in the order of the structure's list, and are given only where an element's atoms differ by 0.05 e or more.", "A Bader charge is not an oxidation state: in a salt it's usually smaller, and in an alloy it also counts how the atoms share the space.", "Our own script averages the atoms' charges, and gives any maximum of the density on a bond between two like atoms of a non-metal or metalloid to those atoms.", "The values leave out spin–orbit coupling.", "The remaining notes are on the crystal's structure and ground state.", "Nearly all the compounds of At from which the hull is built are copies of like elements' compounds, so a missing competing phase is likelier than usual.", "Spin–orbit coupling, left out unless a result names it, is strong in At. In our r²SCAN tests it raised four astatides' formation energies by 0.2 eV per At atom, lowered KAtF₄'s by as much, and narrowed the astatides' gaps by up to 0.9 eV.", "The gap in r²SCAN is typically 20 to 30% too narrow, by our tests.", "With spin–orbit coupling a gap in r²SCAN is usually too narrow, so it needn't be nearer the real one than the gap without."], "structure": {"cell": {"a": 13.432, "b": 7.755, "c": 9.125, "beta": 132.01}, "sites": [["Ba", "4e", 0, 0.1358, 0.25], ["At", "8f", 0.1811, 0.4539, 0.6919], ["O", "4e", 0, 0.793, 0.25], ["O", "8f", 0.0681, 0.3399, 0.0759], ["O", "8f", 0.1529, 0.0788, 0.6419], ["O", "8f", 0.1829, 0.4193, 0.485], ["H", "8f", 0.0316, 0.2767, 0.8634]], "relaxed_in": "r²SCAN", "starting_structure": "a guess, made by putting other elements into another crystal's structure, with its cell estimated from like compounds, by learned potentials and a fit to DFT's volumes"}, "values": {"mean_charges_e": {"Ba": 1.69, "At": 2.63, "O": -1.17, "H": 0.63}, "charges_of_unlike_sites_e": {"O1": -1.29, "O2": -1.16, "O3": -1.14, "O4": -1.14}, "mean_basin_volumes_Å3": {"Ba": 23.4, "At": 18.9, "O": 16.0, "H": 1.6}}, "ground_state": {"method": "r²SCAN", "program": "our DFT code", "energy_above_hull_meV_per_atom": 21, "magnetic_order": "none"}, "run_times": {"this_property": ["Our DFT code, r²SCAN single point with Bader charges (24 atoms, 5×5×5 k-mesh): 28 s on 16 vCPUs (Intel Xeon)."]}}